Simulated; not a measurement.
{"property": "wetting of a surface by a metal: the energies of its first pseudomorphic layers", "metal": "Re", "substrate": "bare TiC(100)", "series": ["Whole layers on bare TiC(100), by the metal", "Whole layers of Re, by the substrate"], "slab": "The slab was cut from the bulk crystal, with 4 atomic layers. The lowest 2 are held at the bulk's places. Its cell has 8 atoms. ", "method": "Plane-wave PAW DFT, with a dipole correction, a 16×16 k-mesh shifted off Γ and 0.15 eV of Gaussian smearing, from which the energies are extrapolated to none. r²SCAN+rVV10 (cutoff 450 eV) chose the structures. PBEsol (420 eV), rev-vdW-DF2 (420 eV) and RPBE (420 eV) relaxed those again wherever they give a value, with no wider search. All are on r²SCAN+rVV10's lattice. In the DFT code each final energy had a search for lower electronic states with collinear spins, which doesn't try every magnetic order. There is no spin–orbit, zero-point or thermal term, and no vibrations were calculated. The free atom is in each method's lowest state, which needn't be the real atom's.", "search": "Each layer has one atom in the face's smallest cell. It was relaxed from several symmetric places on each of the lowest stacks so far. Each method then relaxed the best again from a shifted start with no symmetry, while the other places may be saddles. The face's smallest cell allows nothing with a longer period, such as a slightly denser or looser layer, a dislocation, a ripple, or an alloy or antiferromagnetic order within a layer, any of which could lie lower. The clean face is unreconstructed too, which favours wetting where the real one reconstructs.", "definitions": "A layer's energy is the best stack's with it less the best without it, for each atom, over the unstrained bulk metal. If the first is negative, a whole layer is lower than large islands on this bare surface, so the metal wets it in equilibrium. If it's positive, this pseudomorphic layer alone doesn't wet.", "known_errors": "This method missed our own mark against measurements. In r²SCAN+rVV10 the first layer's sign gave the observed growth in 29 of 35 pairs, and wrongly said 'wets' in 1 and 'does not wet' in 5, while guessing that metals alone are wetted gets 29. Most of the latter misses are cobalt's. Real growth needn't be in equilibrium, and no nitride or carbide was among those pairs. On twelve of their own faces, metals' layers, which should be zero, were within 0.04 eV of it (about 1% of their cohesive energies). The smallest cell can hold a layer that isn't stable. ", "layers'_energies_over_the_bulk_metal_eV": {"layer 1": {"r²SCAN+rVV10": 1.99, "PBEsol": 1.88, "rev-vdW-DF2": 1.75, "RPBE": 1.75}, "layer 2": {"r²SCAN+rVV10": -1.03, "PBEsol": -0.98, "rev-vdW-DF2": -0.93, "RPBE": -0.91}, "layer 3": {"r²SCAN+rVV10": 0.81, "PBEsol": 0.8, "rev-vdW-DF2": 0.76, "RPBE": 0.71}}, "agreement_on_the_sign": {"layer 1": "all 4 methods agree", "layer 2": "all 4 methods agree", "layer 3": "all 4 methods agree"}, "first_layer's_change_of_the_surface_energy_J_per_m2": {"r²SCAN+rVV10": 3.42, "PBEsol": 3.22, "rev-vdW-DF2": 3.0, "RPBE": 3.0}, "first_layer's_binding_against_free_atoms_eV": {"r²SCAN+rVV10": 5.97, "PBEsol": 6.91, "rev-vdW-DF2": 6.33, "RPBE": 5.29}, "free_atom's_unpaired_electrons": {"r²SCAN+rVV10": 5.0, "PBEsol": 5.0, "rev-vdW-DF2": 5.0, "RPBE": 5.0}, "bulk_metal_cohesive_energy_eV": {"r²SCAN+rVV10": 7.96, "PBEsol": 8.79, "rev-vdW-DF2": 8.08, "RPBE": 7.04}, "in_r²SCAN+rVV10": {"surface_cell_ang": [[2.542, -1.695], [1.695, 2.542]], "bulk_metal": "hcp, with a = 2.752 Å and c = 4.453 Å", "principal_strains_of_the_layers_percent": {"against bcc (100) at the same volume per atom": [-0.8, -0.8]}, "clean_slab": {"work_function_eV": 4.52}, "with 1 layer": {"neighbours_beneath_from_the_first_layer_up": ["1 C at 1.91 Å, and straight above C at a depth of 1.91 Å"], "top_layer's_other_places_over_this_one_eV": {"2 C at 2.10 Å": 0.65, "1 Ti at 2.49 Å, and straight above Ti at a depth of 2.49 Å": 3.08}, "bader_charges_from_the_first_layer_up_e": [-0.02], "Hirshfeld_moments_from_the_first_layer_up_muB": [0.58], "top_layer's_d_band_centre_within_-10_to_8_eV_of_the_Fermi_level_eV": -0.5, "work_function_eV": 4.32, "atoms_ang": ["Ti 0.000 0.000 2.000", "C 2.118 0.424 2.000", "C 0.000 0.000 4.160", "Ti 2.118 0.424 4.160", "Ti 0.000 0.000 6.301", "C 2.118 0.424 6.312", "Ti 2.118 0.424 8.397", "C 0.000 0.000 8.486", "Re 0.000 0.000 10.393"]}, "with 2 layers": {"neighbours_beneath_from_the_first_layer_up": ["1 C at 2.08 Å, and straight above C at a depth of 2.08 Å", "4 Re at 2.53 Å, and straight above Ti at a depth of 3.42 Å"], "bader_charges_from_the_first_layer_up_e": [0.18, -0.14], "Hirshfeld_moments_from_the_first_layer_up_muB": [0.0, 0.0], "top_layer's_d_band_centre_within_-10_to_8_eV_of_the_Fermi_level_eV": -0.9, "work_function_eV": 4.49, "atoms_ang": ["Ti 0.000 0.000 2.000", "C 2.118 0.424 2.000", "C 0.000 0.000 4.160", "Ti 2.118 0.424 4.160", "Ti 0.000 0.000 6.309", "C 2.118 0.424 6.311", "Ti 2.118 0.424 8.414", "C 0.000 0.000 8.449", "Re 0.000 0.000 10.528", "Re 2.118 0.424 11.837"]}, "with 3 layers": {"neighbours_beneath_from_the_first_layer_up": ["1 C at 1.99 Å, and straight above C at a depth of 1.99 Å", "4 Re at 2.73 Å, and straight above Ti at a depth of 3.70 Å", "4 Re at 2.56 Å, and straight above Re at a depth of 3.05 Å"], "bader_charges_from_the_first_layer_up_e": [0.05, 0.09, -0.14], "Hirshfeld_moments_from_the_first_layer_up_muB": [0.0, 0.0, 0.0], "top_layer's_d_band_centre_within_-10_to_8_eV_of_the_Fermi_level_eV": -0.83, "work_function_eV": 4.46, "atoms_ang": ["Ti 0.000 0.000 2.000", "C 2.118 0.424 2.000", "C 0.000 0.000 4.160", "Ti 2.118 0.424 4.160", "Ti 0.000 0.000 6.312", "C 2.118 0.424 6.311", "Ti 2.118 0.424 8.424", "C 0.000 0.000 8.455", "Re 0.000 0.000 10.443", "Re 2.118 0.424 12.119", "Re 4.237 0.847 13.497"]}}, "run_times": ["r²SCAN+rVV10 relaxation of a clean slab (8 atoms): 42 s on 16 vCPUs (AMD EPYC).", "r²SCAN+rVV10 relaxation of whole layers, with the search for lower states, in the DFT code, 8 runs (9 to 11 atoms): 122 to 394 s each on 8 vCPUs (AMD EPYC).", "r²SCAN+rVV10 relaxation of whole layers from a shifted start, with no symmetry, in the DFT code, 7 runs (9 to 11 atoms): 65 to 128 s each on 8 vCPUs (AMD EPYC, Intel Xeon).", "PBEsol relaxation of a clean slab (8 atoms): 7 s on 16 vCPUs (AMD EPYC).", "PBEsol relaxation of whole layers, with the search for lower states, in the DFT code, 3 runs (9 to 11 atoms): 47 to 61 s each on 8 vCPUs (AMD EPYC).", "PBEsol relaxation of whole layers from a shifted start, with no symmetry, in the DFT code, 3 runs (9 to 11 atoms): 31 to 77 s each on 8 vCPUs (AMD EPYC, Intel Xeon).", "rev-vdW-DF2 relaxation of a clean slab (8 atoms): 9 s on 16 vCPUs (AMD EPYC).", "rev-vdW-DF2 relaxation of whole layers, with the search for lower states, in the DFT code, 3 runs (9 to 11 atoms): 54 to 70 s each on 8 vCPUs (AMD EPYC).", "rev-vdW-DF2 relaxation of whole layers from a shifted start, with no symmetry, in the DFT code, 3 runs (9 to 11 atoms): 37 to 87 s each on 8 vCPUs (AMD EPYC).", "RPBE relaxation of a clean slab (8 atoms): 9 s on 16 vCPUs (AMD EPYC).", "RPBE relaxation of whole layers, with the search for lower states, in the DFT code, 3 runs (9 to 11 atoms): 49 to 69 s each on 8 vCPUs (AMD EPYC).", "RPBE relaxation of whole layers from a shifted start, with no symmetry, in the DFT code, 3 runs (9 to 11 atoms): 37 to 110 s each on 8 vCPUs (AMD EPYC).", "r²SCAN+rVV10 single point of a clean slab, with the search for lower states, in the DFT code (8 atoms): 41 s on 16 vCPUs (AMD EPYC).", "r²SCAN+rVV10 states of a free atom in the DFT code (1 atoms): 34 s on 8 vCPUs (AMD EPYC).", "r²SCAN+rVV10 relaxation of a bulk metal in the DFT code (2 atoms): 15 s on 8 vCPUs (AMD EPYC).", "PBEsol single point of a clean slab, with the search for lower states, in the DFT code (8 atoms): 27 s on 16 vCPUs (AMD EPYC).", "PBEsol states of a free atom in the DFT code (1 atoms): 11 s on 8 vCPUs (AMD EPYC).", "PBEsol relaxation of a bulk metal in the DFT code (2 atoms): 9 s on 8 vCPUs (AMD EPYC).", "rev-vdW-DF2 single point of a clean slab, with the search for lower states, in the DFT code (8 atoms): 26 s on 16 vCPUs (AMD EPYC).", "rev-vdW-DF2 states of a free atom in the DFT code (1 atoms): 17 s on 8 vCPUs (AMD EPYC).", "rev-vdW-DF2 relaxation of a bulk metal in the DFT code (2 atoms): 11 s on 8 vCPUs (AMD EPYC).", "RPBE single point of a clean slab, with the search for lower states, in the DFT code (8 atoms): 24 s on 16 vCPUs (AMD EPYC).", "RPBE states of a free atom in the DFT code (1 atoms): 10 s on 8 vCPUs (AMD EPYC).", "RPBE relaxation of a bulk metal in the DFT code (2 atoms): 8 s on 8 vCPUs (AMD EPYC)."]}